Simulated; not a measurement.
{"material": "Cmcm AgCuS(010) on Pm-3m SrTiO₃(100)", "family": "junctions of semiconductors and insulators", "design": {"substrate": "SrTiO3", "film": "AgCuS", "fit": 1}, "method": "One abrupt interface between two stoichiometric slabs in vacuum, at 0 K, with the film strained to the substrate. Indices are on the axes of each space group's standard setting. Each crystal was relaxed beforehand in r²SCAN+rVV10 in VASP. The learned potential PET-MAD ranked its faces and endings, and with D3 chose the arrangement, and but for magnetic metals and some other magnets set the film's thinning and inner displacements and each slab's far face, which DFT holds as they are. r²SCAN+rVV10 in our DFT code (PAW, 480 eV, dipole correction) relaxed up to 6 Å on each side of the interface, and the same atoms of each slab alone, for up to three pairs of endings. The values are those of the pair with the highest work of separation less the cost of its two cuts, which is the potential's less what the bare slabs gain in DFT. Band edges are those of the unstrained bulk crystals in HSE06, plus any spin–orbit shift from r²SCAN in VASP, lined up by the atoms' potentials in each slab's middle, and followed to the interface along any field there.", "check_against_measurements": {"summary": "The valence offsets were compared with published measurements on 103 pairs, whatever face was measured, and the conduction offsets on 40, many of them derived from measured gaps. They were 0.91 and 0.93 eV off (root mean square). Half of the valence offsets were within 0.38 eV, but 19 missed by over 1 eV, and the worst by 3.9 eV. Sorted afterwards, those with a face that is said to be made neutral by a partly filled plane, or with a warning of a field, did no better than predicting no change, and those with a gap of over 6 eV were about 1.2 eV off. The work and the dipole are unchecked. About a fifth of the library was added after this comparison: most of its magnets, ordered alloys and semimetals, every crystal of over 24 atoms, and those with Pr, Nd or a noble gas.", "properties": {"valence offset": {"bar": "missed, with a mean error in a change of 0.92 eV, against a bar of 0.35 and 1.76 for predicting no change", "least_change_taken_as_resolved": "0.95 eV"}, "conduction offset": {"bar": "missed, with a mean error in a change of 0.70 eV, against a bar of 0.35 and 1.42 for predicting no change", "least_change_taken_as_resolved": "0.95 eV"}}}, "warnings": ["Nothing tests how far the two crystals would react in time, or whether this interface could be grown. Other faces, endings or oxygen contents can give very different values."], "substrate": {"formula": "SrTiO3", "space_group": "Pm-3m", "lattice_lengths_A": [3.902, 3.902, 3.902], "face": "(100)", "cells_in_the_ending": 1, "outer_planes_before_relaxing": "TiO₂, SrO at 2.0 Å", "on_the_relaxed_bare_face": "each element's outermost atom lies at a depth of 0.0 Å for O, 0.1 Å for Ti and 1.8 Å for Sr", "hse06_gap_eV": 3.34, "r2scan_rvv10_gap_without_spin_orbit_coupling_eV": 2.27, "spin_orbit_coupling_included": true, "bare_ionisation_energy_eV": 7.16, "bare_electron_affinity_eV": 3.83}, "film": {"formula": "AgCuS", "space_group": "Cmcm", "lattice_lengths_A": [3.934, 6.718, 8.112], "face": "(010)", "cells_in_the_ending": 1, "outer_planes_before_relaxing": "S, Ag₂Cu at 1.3 Å, Cu at 1.6 Å, S at 2.7 Å", "on_the_relaxed_bare_face": "each element's outermost atom lies at a depth of 0.0 Å for S, 1.1 Å for Cu and 1.5 Å for Ag", "note": "The lattice lengths are the unstrained crystal's, and the bare levels the strained film's.", "hse06_gap_eV": 1.13, "r2scan_rvv10_gap_without_spin_orbit_coupling_eV": 0.47, "spin_orbit_coupling_included": true, "bare_ionisation_energy_eV": 5.82, "bare_electron_affinity_eV": 4.69}, "fit": "1 cell of AgCuS(010) on 2 of SrTiO₃(100), with [100] along [010], in 30.5 Å² and 92 atoms; the film is strained by −0.8% and −3.8% in the plane and +2.0% along its normal", "values": {"valence_offset_eV": 0.62, "conduction_offset_eV": -1.58, "work_of_separation_J_per_m2": 0.45, "shortest_distance_across_A": 2.62, "interface_dipole_eV": -0.72, "alignment": "straddling (type I), with the lower conduction edge in AgCuS and the higher valence edge in AgCuS"}, "standard_errors": {}, "definitions": {"valence_offset_eV": "The film's valence edge less the substrate's.", "conduction_offset_eV": "The film's conduction edge less the substrate's.", "work_of_separation_J_per_m2": "The energy to part the interface into two relaxed slabs, with the film still strained.", "shortest_distance_across_A": "The shortest distance between an atom of the substrate and one of the film.", "interface_dipole_eV": "How far joining raises the film's levels against the substrate's, from where a common vacuum level puts them."}, "search": ["the learned potential PET-MAD, with D3's dispersion, relaxed 32 placings of 2 pairs of endings, and has a work of separation of 0.53 J/m² for this one", "SrTiO₃ ends, before relaxing and in one cell of its face, in TiO₂, SrO at 2.0 Å", "AgCuS ends, before relaxing and in one cell of its face, in S, Ag₂Cu at 1.3 Å, Cu at 1.6 Å, S at 2.7 Å"], "other_endings": ["in the same DFT with SrTiO₃ ending in SrO, TiO₂ at 2.0 Å, which ranks 0.08 J/m² behind: valence offset −0.45 eV, conduction offset −2.65 eV, dipole +0.77 eV and work of separation 0.37 J/m², with a bare ionisation energy of 4.60 eV for SrTiO₃ and S–O nearest across (its joined cell's furthest atom, of Cu, moved 0.30 Å; less sure, for a field in a slab)"], "bonding": "shortest distance across 2.62 Å (S–Ti, the film's atom first); contacts within 1.17 times their covalent radii and 0.7 Å of both atoms' shortest: S–Ti 3.3 per nm² at 2.62 Å", "structure": {"cell_A": [[3.902, 0.0, 0.0], [0.0, 7.804, 0.0], [0.0, 0.0, 57.6]], "symbols": "Sr O Ti O O Sr O Ti O O Sr O Ti O O Sr O Ti O O Sr O Ti O O Sr O Ti O O Sr O Ti O O Sr O Ti O O Sr O Ti O O Sr O Ti O O S Cu Ag Ag Cu S S Cu Ag Ag Cu S S Cu Ag Ag Cu S S Cu Ag Ag Cu S S Cu Ag Ag Cu S S Cu Ag Ag Cu S S Cu Ag Ag Cu S", "substrate_atoms": 50, "positions_from_the_learned_potential_A": [[0.0, 0.0, 7.28], [1.95, 1.95, 7.07], [1.95, 1.95, 8.97], [3.9, 1.95, 9.01], [1.95, 7.8, 9.01], [0.0, 0.0, 11.02], [1.95, 1.95, 10.98], [1.95, 1.95, 12.91], [0.0, 1.95, 12.91], [1.95, 0.0, 12.91], [0.0, 0.0, 14.86], [1.95, 1.95, 14.86], [1.95, 1.95, 16.82], [0.0, 1.95, 16.82], [1.95, 0.0, 16.82], [0.0, 0.0, 18.77], [1.95, 1.95, 18.77], [1.91, 1.91, 20.69], [0.01, 1.97, 20.71], [1.97, 0.02, 20.7], [3.87, 7.75, 22.75], [1.95, 1.96, 22.66], [1.9, 1.88, 24.5], [0.03, 1.98, 24.66], [1.97, 0.04, 24.57], [0.0, 3.9, 7.28], [1.95, 5.85, 7.07], [1.95, 5.85, 8.97], [3.9, 5.85, 9.01], [1.95, 3.9, 9.01], [0.0, 3.9, 11.02], [1.95, 5.85, 10.98], [1.95, 5.85, 12.91], [0.0, 5.85, 12.91], [1.95, 3.9, 12.91], [0.0, 3.9, 14.86], [1.95, 5.85, 14.86], [1.95, 5.85, 16.82], [0.0, 5.85, 16.82], [1.95, 3.9, 16.82], [0.0, 3.9, 18.77], [1.95, 5.85, 18.77], [1.92, 5.81, 20.73], [0.02, 5.87, 20.69], [1.97, 3.91, 20.7], [3.87, 3.88, 22.77], [1.98, 5.88, 22.64], [1.86, 5.78, 24.55], [0.04, 5.87, 24.5], [1.97, 3.93, 24.56], [2.04, 1.99, 50.53], [0.09, 1.99, 49.45], [2.04, 3.9, 49.05], [2.04, 0.08, 49.05], [0.08, 5.88, 48.43], [2.03, 5.9, 47.62], [0.08, 2.0, 47.09], [2.03, 1.99, 45.95], [0.08, 3.91, 45.57], [0.08, 0.07, 45.59], [2.03, 5.89, 45.29], [0.08, 5.9, 44.16], [2.03, 2.0, 43.66], [0.08, 1.99, 42.52], [2.03, 3.94, 42.19], [2.03, 0.04, 42.2], [0.08, 5.9, 41.88], [2.03, 5.9, 40.74], [0.08, 2.0, 40.23], [2.03, 1.99, 39.09], [0.08, 3.94, 38.77], [0.08, 0.04, 38.78], [2.03, 5.9, 38.45], [0.08, 5.9, 37.31], [2.03, 2.0, 36.81], [0.08, 1.99, 35.67], [2.03, 3.94, 35.34], [2.03, 0.04, 35.35], [0.08, 5.9, 35.03], [2.03, 5.9, 33.88], [0.08, 2.0, 33.38], [2.03, 2.0, 32.27], [0.08, 3.97, 31.96], [0.09, 0.01, 31.98], [2.03, 5.89, 31.59], [0.08, 5.9, 30.46], [2.05, 2.0, 29.94], [0.1, 1.97, 29.12], [2.05, 3.9, 28.44], [2.05, 0.1, 28.43], [0.1, 5.9, 28.17], [2.06, 5.9, 27.12]], "relaxed_positions_A": [[0.0, 0.0, 7.28], [1.95, 1.95, 7.07], [1.95, 1.95, 8.97], [3.9, 1.95, 9.01], [1.95, 7.8, 9.01], [0.0, 0.0, 11.02], [1.95, 1.95, 10.98], [1.95, 1.95, 12.91], [0.0, 1.95, 12.91], [1.95, 0.0, 12.91], [0.0, 0.0, 14.86], [1.95, 1.95, 14.86], [1.95, 1.95, 16.82], [0.0, 1.95, 16.82], [1.95, 0.0, 16.82], [0.0, 0.0, 18.77], [1.95, 1.95, 18.77], [1.95, 1.95, 20.68], [-0.0, 1.95, 20.71], [1.95, 0.01, 20.71], [3.88, 7.77, 22.76], [1.95, 1.96, 22.68], [1.92, 1.9, 24.51], [0.02, 1.98, 24.67], [1.97, 0.04, 24.59], [0.0, 3.9, 7.28], [1.95, 5.85, 7.07], [1.95, 5.85, 8.97], [3.9, 5.85, 9.01], [1.95, 3.9, 9.01], [0.0, 3.9, 11.02], [1.95, 5.85, 10.98], [1.95, 5.85, 12.91], [0.0, 5.85, 12.91], [1.95, 3.9, 12.91], [0.0, 3.9, 14.86], [1.95, 5.85, 14.86], [1.95, 5.85, 16.82], [0.0, 5.85, 16.82], [1.95, 3.9, 16.82], [0.0, 3.9, 18.77], [1.95, 5.85, 18.77], [1.93, 5.85, 20.71], [0.01, 5.85, 20.7], [1.95, 3.9, 20.71], [3.88, 3.9, 22.77], [1.97, 5.86, 22.64], [1.87, 5.8, 24.53], [0.04, 5.87, 24.52], [1.97, 3.92, 24.59], [2.04, 2.0, 50.54], [0.09, 1.99, 49.45], [2.04, 3.91, 49.05], [2.04, 0.08, 49.05], [0.09, 5.89, 48.44], [2.04, 5.9, 47.62], [0.09, 2.0, 47.09], [2.04, 1.99, 45.96], [0.08, 3.91, 45.57], [0.08, 0.07, 45.59], [2.03, 5.9, 45.3], [0.08, 5.9, 44.17], [2.04, 2.0, 43.66], [0.08, 2.0, 42.52], [2.03, 3.95, 42.2], [2.04, 0.05, 42.2], [0.08, 5.9, 41.88], [2.03, 5.9, 40.74], [0.08, 2.0, 40.24], [2.03, 2.0, 39.1], [0.08, 3.95, 38.77], [0.08, 0.05, 38.78], [2.03, 5.9, 38.46], [0.08, 5.9, 37.31], [2.04, 2.0, 36.81], [0.08, 2.0, 35.67], [2.03, 3.95, 35.34], [2.04, 0.05, 35.35], [0.08, 5.9, 35.03], [2.03, 5.9, 33.89], [0.08, 2.0, 33.39], [2.03, 2.0, 32.28], [0.08, 3.98, 31.97], [0.09, 0.02, 31.98], [2.03, 5.9, 31.59], [0.08, 5.9, 30.48], [2.04, 1.99, 29.95], [0.09, 1.99, 29.11], [2.05, 3.89, 28.43], [2.05, 0.11, 28.42], [0.1, 5.9, 28.17], [2.05, 5.9, 27.14]], "largest_force_eV_per_A": 0.061}, "run_times": ["structure search with the learned potential PET-MAD and D3 (92 atoms): 271 s on 16 vCPUs (AMD EPYC).", "r²SCAN+rVV10 potentials and edges of a bulk crystal in our DFT code, 2 runs (5 to 6 atoms): 4 to 9 s each on 16 vCPUs (AMD EPYC).", "HSE06 band edges of a bulk crystal in our DFT code, 2 runs (5 to 6 atoms): 5 to 13 s each on 16 vCPUs (AMD EPYC, Intel Xeon).", "r²SCAN+rVV10 relaxation of a slab in our DFT code, 5 runs (42 to 92 atoms): 32 to 637 s each on 16 vCPUs (AMD EPYC, Intel Xeon).", "r²SCAN+rVV10 single point of a slab in our DFT code, 5 runs (42 to 92 atoms): 25 to 598 s each on 16 vCPUs (AMD EPYC, Intel Xeon)."]}